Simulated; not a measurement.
{"title": "Si (adatom) + Al (top layer) → Si (top layer) + Al (adatom), on AlN(11-20)", "sort": "incorporation of an adatom", "process": "epitaxy on AlN from the vapour, or its doping, pretreatment or contamination", "equation": "Si (adatom) + Al (top layer) → Si (top layer) + Al (adatom)", "surface": "AlN(11-20): the unreconstructed a-plane. It is clean.", "series": [{"series": "incorporation of an adatom, as the crystal changes (dopant: Si; its sublattice: cation sites; face: (11-20); cover: none)", "what_changes": "the crystal", "here": "AlN"}, {"series": "incorporation of an adatom, as the face changes (dopant: Si; its sublattice: cation sites; crystal: AlN; cover: none)", "what_changes": "the face", "here": "(11-20)"}, {"series": "incorporation of an adatom, as the dopant changes (its sublattice: cation sites; crystal: AlN; face: (11-20); cover: none)", "what_changes": "the dopant", "here": "Si"}], "method": {"slab": "The slab has 5 atomic layers, and was built at the bulk's r²SCAN+rVV10 lattice constants. Its lowest layer is held, as is the underside's ending of H. The top's reconstruction and cover were chosen, and weren't tested against others. For this record DFT relaxed all but the 32 held atoms of the slab's 97 (Al₄₀SiN₄₀H₁₆), in a periodic cell of 10.75 by 9.95 Å at 90° (1.07 nm²) that is 22.5 Å high.", "dft": "Plane-wave PAW DFT in our DFT code, with a cutoff of 510 eV (around which the plane waves fade out), a 2×2 mesh of k-points shifted from Γ by 0.5 and 0.5 of a step, Gaussian smearing of 0.02 eV and a dipole correction. Structures were converged on r²SCAN+rVV10's own forces, to 0.03 eV/Å unless a doubt says otherwise, by our optimiser, in which a learned potential only chooses the next point. Each energy is then a single point with a search for lower electronic states, magnetic ones included. The values in HSE06-D3(BJ), rev-vdW-DF2, RPBE and ωB97M-V are such single points on r²SCAN+rVV10's structures, and not those methods' own minima or saddles. RPBE has no dispersion term, so can put a state that dispersion binds, as it does a large adsorbed molecule, far too high.", "search": "Where a state's sites or forms were searched, that was done with the potential PET-MAD (PET-MAD-S 1.6, learned from r²SCAN without spin), with D3(BJ) added. DFT relaxed the lowest few, and its lowest is given, passing over any that were seen to have split or swapped atoms. A lower form may exist.", "warnings": "The optimiser's points go through the program's interface for dynamics, which can warn of a trajectory's energy whenever the search jumps to an unrelated structure. A real change of electronic state at a given structure shows against its single point, and is then listed as a doubt."}, "known_errors": ["This sort of energy hasn't been checked against measurements.", "On our structures, mostly of non-metals, VASP's single points repeated 133 of r²SCAN+rVV10's barriers to 0.008 eV on average (1% of their mean size), and 159 reaction energies to 0.012 eV (1%). A finer k-mesh moved such values by under 0.01 eV on average (under 1%), and by 0.17 eV at most.", "Energies are electronic ones, extrapolated to no smearing, with no zero-point, thermal or entropy terms and no spin–orbit coupling. They hold for this slab and coverage, and the slab's size wasn't varied for this case."], "doubts": ["Some of these results are doubtful; see the notes after them."], "values": [{"quantity": "incorporation energy", "definition": "The change in energy as an adatom of Si and one Al atom of the top layer swap roles, which is negative where that is favoured. Each adatom is in the lowest place that was found near the site, other than those in which it enters the lattice, which can be lower. No path between the two was calculated.", "eV": {"r²SCAN+rVV10": -0.43, "HSE06-D3(BJ)": -0.51, "rev-vdW-DF2": -0.43, "RPBE": -0.41, "ωB97M-V": -0.42}, "agreement": "The slab's 4 methods with dispersion agree on the sign, and span 0.09 eV, or 21% of r²SCAN+rVV10's value. RPBE, without dispersion, has the same sign as r²SCAN+rVV10."}], "states": {"about": "All of these are r²SCAN+rVV10's, unless a key names another method. An atom's number is its place in the cell, and a bonded neighbour is any atom within about 1.3 times the sum of the covalent radii, which at a saddle can be a mere contact. A slab's gap and edges are those of the whole thin slab at its k-points, surface states and underside included, so they aren't the material's own. Those points omit Γ, so they can overstate even the slab's gap, and serve only to compare states. The dipole is the whole cell's, and is positive where its positive end is on top.", "each": [{"state": "Si as an adatom", "formula": "Al₄₀SiN₄₀H₁₆", "forms_relaxed_by_dft": 5, "bonded_neighbours_Å": {"Si97": "N4 1.86, Al10 2.59, Al6 2.63", "Al10": "N12 1.83, N7 1.85, N24 1.97, Si97 2.59"}, "bader_charges_e": {"Si97": 0.03, "Al10": 2.38}, "gap_eV": {"r²SCAN+rVV10": 1.44, "HSE06-D3(BJ)": 2.1}, "band_edges_from_the_vacuum_eV": {"r²SCAN+rVV10": {"highest_filled": -4.76, "lowest_empty": -3.32}, "HSE06-D3(BJ)": {"highest_filled": -5.06, "lowest_empty": -2.97}}, "dipole_e_Å": 0.79, "positions_Å": "N4 6.35 1.92 13.55; Al6 9.87 2.55 13.51; N7 4.50 4.39 13.49; Al10 6.24 5.02 13.57; N12 6.29 6.85 13.51; N24 7.17 4.38 11.96; Si97 7.50 2.99 14.56"}, {"state": "Si in the top layer, and the Al atom that it displaced as an adatom nearby", "formula": "Al₄₀SiN₄₀H₁₆", "forms_relaxed_by_dft": 8, "bonded_neighbours_Å": {"Al97": "N4 2.02, Si10 2.56, Al6 2.67", "Si10": "N12 1.74, N7 1.76, N24 1.88, Al97 2.56"}, "bader_charges_e": {"Al97": 0.76, "Si10": 1.8}, "gap_eV": {"r²SCAN+rVV10": 1.95, "HSE06-D3(BJ)": 2.47}, "band_edges_from_the_vacuum_eV": {"r²SCAN+rVV10": {"highest_filled": -4.37, "lowest_empty": -2.41}, "HSE06-D3(BJ)": {"highest_filled": -4.61, "lowest_empty": -2.14}}, "dipole_e_Å": 0.71, "positions_Å": "N4 6.31 1.91 13.53; Al6 9.88 2.56 13.56; N7 4.60 4.41 13.40; Si10 6.26 4.97 13.54; N12 6.26 6.71 13.44; N24 7.14 4.40 11.98; Al97 7.51 3.05 14.69"}]}, "notes_on_the_results": {"doubts": ["As DFT relaxed the state “Si in the top layer, and the Al atom that it displaced as an adatom nearby”, Si10–Al97 formed."]}, "run_times": ["relaxations with the learned potential PET-MAD and D3(BJ), 2 runs (97 atoms): 76 to 190 s each on 8 vCPUs (AMD EPYC, Intel Xeon).", "r²SCAN+rVV10 relaxation in our DFT code, with the learned potential PET-MAD choosing the steps, 13 runs (97 atoms): 36 to 194 s each on 16 vCPUs (AMD EPYC, Intel Xeon).", "r²SCAN+rVV10 single point in our DFT code, with a search for lower electronic states, 13 runs (97 atoms): 69 to 289 s each on 16 vCPUs (AMD EPYC, Intel Xeon).", "rev-vdW-DF2 single point in our DFT code, with a search for lower electronic states, 2 runs (97 atoms): 49 to 57 s each on 16 vCPUs (AMD EPYC, Intel Xeon).", "RPBE single point in our DFT code, with a search for lower electronic states, 2 runs (97 atoms): 62 to 73 s each on 16 vCPUs (Intel Xeon, Intel Xeon 6975P-C).", "HSE06-D3(BJ) single point in our DFT code, with a search for lower electronic states, 2 runs (97 atoms): 205 to 310 s each on 16 vCPUs (AMD EPYC).", "ωB97M-V single point in our DFT code, with a search for lower electronic states, 2 runs (97 atoms): 1,446 to 2,073 s each on 16 vCPUs (Intel Xeon)."]}